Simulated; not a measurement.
{"material": "Ibam Ba₂ZnBi₂(110) on P-3m1 Nd₂O₂S(0001)", "family": "junctions of semiconductors and insulators", "design": {"substrate": "Nd2O2S", "film": "Ba2ZnBi2", "fit": 1}, "method": "One abrupt interface between two stoichiometric slabs in vacuum, at 0 K, with the film strained to the substrate. Indices are on the axes of each space group's standard setting. Each crystal was relaxed beforehand in r²SCAN+rVV10 in VASP. The learned potential PET-MAD ranked its faces and endings, and with D3 chose the arrangement, and but for magnetic metals and some other magnets set the film's thinning and inner displacements and each slab's far face, which DFT holds as they are. r²SCAN+rVV10 in our DFT code (PAW, 480 eV, dipole correction) relaxed up to 6 Å on each side of the interface, and the same atoms of each slab alone, for up to three pairs of endings. The values are those of the pair with the highest work of separation less the cost of its two cuts, which is the potential's less what the bare slabs gain in DFT. Band edges are those of the unstrained bulk crystals in HSE06, plus any spin–orbit shift from r²SCAN in VASP, lined up by the atoms' potentials in each slab's middle, and followed to the interface along any field there.", "check_against_measurements": {"summary": "The valence offsets were compared with published measurements on 103 pairs, whatever face was measured, and the conduction offsets on 40, many of them derived from measured gaps. They were 0.91 and 0.93 eV off (root mean square). Half of the valence offsets were within 0.38 eV, but 19 missed by over 1 eV, and the worst by 3.9 eV. Sorted afterwards, those with a face that is said to be made neutral by a partly filled plane, or with a warning of a field, did no better than predicting no change, and those with a gap of over 6 eV were about 1.2 eV off. The work and the dipole are unchecked. About a fifth of the library was added after this comparison: most of its magnets, ordered alloys and semimetals, every crystal of over 24 atoms, and those with Pr, Nd or a noble gas.", "properties": {"valence offset": {"bar": "missed, with a mean error in a change of 0.92 eV, against a bar of 0.35 and 1.76 for predicting no change", "least_change_taken_as_resolved": "0.95 eV"}, "conduction offset": {"bar": "missed, with a mean error in a change of 0.70 eV, against a bar of 0.35 and 1.42 for predicting no change", "least_change_taken_as_resolved": "0.95 eV"}}}, "known_limit": "Our DFT code often warns that a k-mesh, which is shifted off Γ, lacks the crystal's symmetry. For 107 bulk crystals with that warning, the HSE06 gaps were within 0.1 eV of VASP's. Its effect on the slabs is untested.", "warnings": ["Spin–orbit coupling may close or invert Ba₂ZnBi₂'s gap, which these edges don't allow for, so they may be out by a few tenths of an eV.", "The 4f electrons of Nd are held in the core, as for a trivalent atom, by pslibrary's PAW files with an added f projector that was set by agreement with VASP.", "In real Nd₂O₂S, 4f levels can lie inside this gap, which may then be narrower by half an eV or more, and neither code has them.", "Nothing tests how far the two crystals would react in time, or whether this interface could be grown. Other faces, endings or oxygen contents can give very different values."], "caution": "Some of these results are doubtful; see the notes after them.", "substrate": {"formula": "Nd2O2S", "space_group": "P-3m1", "lattice_lengths_A": [3.958, 3.958, 6.808], "face": "(0001)", "cells_in_the_ending": 1, "outer_planes_before_relaxing": "O, Nd at 0.6 Å, S at 2.5 Å", "on_the_relaxed_bare_face": "each element's outermost atom lies at a depth of 0.0 Å for O, 0.6 Å for Nd and 2.5 Å for S", "hse06_gap_eV": 3.89, "r2scan_rvv10_gap_without_spin_orbit_coupling_eV": 3.18, "spin_orbit_coupling_included": true, "bare_ionisation_energy_eV": 5.62, "bare_electron_affinity_eV": 1.73}, "film": {"formula": "Ba2ZnBi2", "space_group": "Ibam", "lattice_lengths_A": [7.304, 14.387, 7.094], "face": "(110)", "cells_in_the_ending": 1, "outer_planes_before_relaxing": "Ba, Bi at 0.7 Å, Ba at 1.8 Å, Bi at 2.2 Å", "on_the_relaxed_bare_face": "each element's outermost atom lies at a depth of 0.0 Å for Ba, 0.5 Å for Bi and 2.6 Å for Zn", "note": "The lattice lengths are the unstrained crystal's, and the bare levels the strained film's.", "hse06_gap_eV": 0.03, "r2scan_rvv10_gap_without_spin_orbit_coupling_eV": 0.37, "spin_orbit_coupling_included": true, "bare_ionisation_energy_eV": 2.09, "bare_electron_affinity_eV": 2.06}, "fit": "2 cells of Ba₂ZnBi₂(110) on 8 of Nd₂O₂S(0001), with [001] along [1-100], in 108.5 Å² and 200 atoms; the film is strained by −1.9% and −3.4% in the plane and +2.1% along its normal", "values": {"valence_offset_eV": 3.25, "conduction_offset_eV": -0.61, "work_of_separation_J_per_m2": 0.43, "shortest_distance_across_A": 2.77, "interface_dipole_eV": -0.28, "alignment": "straddling (type I), with the lower conduction edge in Ba₂ZnBi₂ and the higher valence edge in Ba₂ZnBi₂"}, "standard_errors": {}, "definitions": {"valence_offset_eV": "The film's valence edge less the substrate's.", "conduction_offset_eV": "The film's conduction edge less the substrate's.", "work_of_separation_J_per_m2": "The energy to part the interface into two relaxed slabs, with the film still strained.", "shortest_distance_across_A": "The shortest distance between an atom of the substrate and one of the film.", "interface_dipole_eV": "How far joining raises the film's levels against the substrate's, from where a common vacuum level puts them."}, "search": ["the learned potential PET-MAD, with D3's dispersion, relaxed 32 placings, and has a work of separation of 0.46 J/m² for this one", "Nd₂O₂S ends, before relaxing and in one cell of its face, in O, Nd at 0.6 Å, S at 2.5 Å", "Ba₂ZnBi₂ ends, before relaxing and in one cell of its face, in Ba, Bi at 0.7 Å, Ba at 1.8 Å, Bi at 2.2 Å", "the potential has no spin, and was given La in place of Nd"], "other_endings": [], "bonding": "shortest distance across 2.77 Å (Ba–O, the film's atom first); contacts within 1.17 times their covalent radii and 0.7 Å of both atoms' shortest: Ba–O 3.7 per nm² at 2.77–3.15 Å, Ba–Nd 2.8 per nm² at 3.40–4.62 Å, Bi–Nd 1.8 per nm² at 3.43–3.45 Å", "structure": {"cell_A": [[0.0, 6.855, 0.0], [-15.83, 0.0, 0.0], [0.0, 0.0, 60.48]], "symbols": "O Nd S Nd O O Nd S Nd O O Nd S Nd O O Nd S Nd O O Nd S Nd O O Nd S Nd O O Nd S Nd O O Nd S Nd O O Nd S Nd O O Nd S Nd O O Nd S Nd O O Nd S Nd O O Nd S Nd O O Nd S Nd O O Nd S Nd O O Nd S Nd O O Nd S Nd O O Nd S Nd O O Nd S Nd O O Nd S Nd O O Nd S Nd O O Nd S Nd O O Nd S Nd O O Nd S Nd O Ba Bi Ba Bi Zn Zn Bi Ba Bi Ba Ba Bi Ba Bi Zn Zn Bi Ba Bi Ba Ba Bi Ba Bi Zn Zn Bi Ba Bi Ba Ba Bi Ba Bi Zn Zn Bi Ba Bi Ba Ba Bi Ba Bi Zn Zn Bi Ba Bi Ba Ba Bi Ba Bi Zn Zn Bi Ba Bi Ba Ba Bi Ba Bi Zn Zn Bi Ba Bi Ba Ba Bi Ba Bi Zn Zn Bi Ba Bi Ba", "substrate_atoms": 120, "positions_from_the_learned_potential_A": [[-11.88, 2.28, 6.99], [-9.9, 1.14, 7.59], [-11.88, 0.0, 9.58], [-11.88, 2.28, 11.56], [-9.89, 1.14, 12.23], [-11.87, 2.28, 13.99], [-9.89, 1.14, 14.61], [-11.87, -0.0, 16.52], [-11.87, 2.28, 18.43], [-9.89, 1.14, 19.04], [-11.87, 2.28, 20.8], [-9.9, 1.14, 21.44], [-11.8, 0.03, 23.43], [-11.89, 2.27, 25.64], [-9.92, 1.11, 26.0], [-13.86, 5.71, 6.99], [-11.88, 4.57, 7.59], [-13.86, 3.43, 9.58], [-13.86, 5.71, 11.56], [-11.87, 4.57, 12.23], [-13.85, 5.71, 13.99], [-11.87, 4.57, 14.61], [-13.85, 3.43, 16.52], [-13.85, 5.71, 18.43], [-11.87, 4.57, 19.04], [-13.85, 5.71, 20.8], [-11.87, 4.57, 21.45], [-13.84, 3.33, 23.47], [-13.78, 5.7, 25.08], [-11.86, 4.64, 26.1], [-7.92, 2.28, 6.99], [-5.94, 1.14, 7.59], [-7.92, 0.0, 9.58], [-7.92, 2.28, 11.56], [-5.94, 1.14, 12.23], [-7.92, 2.28, 13.99], [-5.94, 1.14, 14.61], [-7.92, -0.0, 16.52], [-7.92, 2.28, 18.43], [-5.94, 1.14, 19.04], [-7.92, 2.28, 20.8], [-5.93, 1.13, 21.45], [-7.89, 6.75, 23.44], [-8.0, 2.23, 25.1], [-5.97, 1.33, 26.07], [-9.9, 5.71, 6.99], [-7.92, 4.57, 7.59], [-9.9, 3.43, 9.58], [-9.9, 5.71, 11.56], [-7.92, 4.57, 12.23], [-9.89, 5.71, 13.99], [-7.92, 4.57, 14.61], [-9.89, 3.43, 16.52], [-9.89, 5.71, 18.43], [-7.92, 4.57, 19.04], [-9.89, 5.71, 20.8], [-7.92, 4.56, 21.44], [-9.99, 3.45, 23.44], [-9.85, 5.68, 25.49], [-7.84, 4.34, 25.99], [-3.96, 2.28, 6.99], [-1.98, 1.14, 7.59], [-3.96, 0.0, 9.58], [-3.96, 2.28, 11.56], [-1.98, 1.14, 12.23], [-3.96, 2.28, 13.99], [-1.98, 1.14, 14.61], [-3.96, -0.0, 16.52], [-3.96, 2.28, 18.43], [-1.98, 1.14, 19.04], [-3.96, 2.28, 20.8], [-1.98, 1.15, 21.47], [-3.95, 6.83, 23.53], [-3.98, 2.34, 25.26], [-2.03, 1.36, 26.3], [-5.94, 5.71, 6.99], [-3.96, 4.57, 7.59], [-5.94, 3.43, 9.58], [-5.94, 5.71, 11.56], [-3.96, 4.57, 12.23], [-5.94, 5.71, 13.99], [-3.96, 4.57, 14.61], [-5.94, 3.43, 16.52], [-5.94, 5.71, 18.43], [-3.96, 4.57, 19.04], [-5.94, 5.71, 20.8], [-3.95, 4.58, 21.46], [-5.93, 3.48, 23.39], [-5.95, 5.74, 25.61], [-3.98, 4.52, 26.16], [-0.0, 2.28, 6.99], [-13.86, 1.14, 7.59], [-0.0, 0.0, 9.58], [-0.01, 2.28, 11.56], [-13.85, 1.14, 12.23], [-0.0, 2.28, 13.99], [-13.85, 1.14, 14.61], [0.0, 0.0, 16.52], [-0.0, 2.28, 18.43], [-13.85, 1.14, 19.04], [-0.0, 2.28, 20.8], [-13.86, 1.14, 21.45], [-0.08, 0.06, 23.49], [-15.8, 2.34, 25.58], [-13.84, 0.94, 26.04], [-1.98, 5.71, 6.99], [-0.01, 4.57, 7.59], [-1.98, 3.43, 9.58], [-1.99, 5.71, 11.56], [-0.0, 4.57, 12.23], [-1.98, 5.71, 13.99], [-0.0, 4.57, 14.61], [-1.98, 3.43, 16.52], [-1.98, 5.71, 18.43], [-0.0, 4.57, 19.04], [-1.98, 5.71, 20.8], [-0.01, 4.57, 21.47], [-1.93, 3.49, 23.51], [-2.0, 5.79, 25.63], [-15.79, 4.76, 26.08], [-14.62, 2.55, 53.49], [-14.71, 5.98, 52.97], [-11.27, 5.98, 51.9], [-11.83, 2.56, 51.55], [-13.91, 0.79, 50.82], [-13.92, 4.31, 50.82], [-8.13, 5.98, 50.19], [-8.72, 2.56, 49.8], [-13.15, 5.98, 48.71], [-13.15, 2.55, 48.0], [-9.96, 6.0, 47.05], [-9.97, 2.58, 46.33], [-14.45, 5.98, 45.29], [-15.02, 2.53, 44.86], [-9.23, 4.28, 44.19], [-9.21, 0.85, 44.21], [-11.33, 6.01, 43.54], [-11.91, 2.58, 43.11], [-8.48, 2.54, 42.07], [-8.48, 5.98, 41.35], [-13.21, 6.0, 40.4], [-13.22, 2.58, 39.68], [-9.77, 2.55, 38.64], [-10.35, 5.96, 38.21], [-12.47, 4.28, 37.54], [-12.46, 0.85, 37.56], [-14.58, 6.01, 36.89], [-15.16, 2.58, 36.46], [-11.72, 2.54, 35.42], [-11.73, 5.98, 34.7], [-8.53, 2.57, 33.75], [-8.44, 6.03, 33.06], [-13.04, 2.54, 31.97], [-13.65, 5.96, 31.67], [-0.03, 4.17, 30.87], [-15.82, 0.85, 30.88], [-9.86, 2.61, 30.26], [-10.44, 6.04, 30.04], [-14.73, 2.55, 28.89], [-14.66, 5.96, 28.33], [-6.71, 5.98, 53.49], [-6.8, 2.55, 52.97], [-3.36, 2.56, 51.9], [-3.92, 5.98, 51.55], [-6.0, 4.22, 50.82], [-6.0, 0.88, 50.82], [-0.21, 2.56, 50.19], [-0.81, 5.98, 49.8], [-5.24, 2.55, 48.71], [-5.24, 5.98, 48.0], [-2.05, 2.57, 47.05], [-2.06, 6.0, 46.33], [-6.53, 2.55, 45.29], [-7.11, 5.96, 44.86], [-1.31, 0.85, 44.19], [-1.3, 4.28, 44.21], [-3.42, 2.59, 43.54], [-4.0, 6.0, 43.11], [-0.56, 5.97, 42.07], [-0.57, 2.55, 41.35], [-5.29, 2.57, 40.4], [-5.3, 6.0, 39.68], [-1.86, 5.98, 38.64], [-2.44, 2.53, 38.21], [-4.55, 0.85, 37.54], [-4.54, 4.28, 37.56], [-6.66, 2.59, 36.89], [-7.24, 6.0, 36.46], [-3.8, 5.97, 35.42], [-3.81, 2.55, 34.7], [-0.62, 6.0, 33.75], [-0.71, 2.53, 32.99], [-4.92, 6.04, 31.79], [-5.48, 2.62, 31.49], [-7.7, 0.94, 30.98], [-7.74, 4.3, 30.98], [-1.94, 5.92, 29.83], [-2.4, 2.41, 28.97], [-7.17, 6.07, 28.87], [-6.89, 2.64, 28.3]], "relaxed_positions_A": [[-11.88, 2.28, 6.99], [-9.9, 1.14, 7.59], [-11.88, 0.0, 9.58], [-11.88, 2.28, 11.56], [-9.89, 1.14, 12.23], [-11.87, 2.28, 13.99], [-9.89, 1.14, 14.61], [-11.87, 0.0, 16.52], [-11.87, 2.28, 18.43], [-9.89, 1.14, 19.04], [-11.87, 2.28, 20.8], [-9.9, 1.14, 21.4], [-11.81, 0.02, 23.29], [-11.88, 2.27, 25.38], [-9.91, 1.12, 25.77], [-13.86, 5.71, 6.99], [-11.88, 4.57, 7.59], [-13.86, 3.43, 9.58], [-13.86, 5.71, 11.56], [-11.87, 4.57, 12.23], [-13.85, 5.71, 13.99], [-11.87, 4.57, 14.61], [-13.85, 3.43, 16.52], [-13.85, 5.71, 18.43], [-11.87, 4.57, 19.04], [-13.85, 5.71, 20.8], [-11.87, 4.57, 21.41], [-13.85, 3.35, 23.34], [-13.77, 5.71, 24.95], [-11.86, 4.61, 25.85], [-7.92, 2.28, 6.99], [-5.94, 1.14, 7.59], [-7.92, 0.0, 9.58], [-7.92, 2.28, 11.56], [-5.94, 1.14, 12.23], [-7.92, 2.28, 13.99], [-5.94, 1.14, 14.61], [-7.92, 0.0, 16.52], [-7.92, 2.28, 18.43], [-5.94, 1.14, 19.04], [-7.92, 2.28, 20.8], [-5.93, 1.14, 21.42], [-7.89, 6.77, 23.33], [-7.99, 2.23, 24.97], [-5.97, 1.32, 25.89], [-9.9, 5.71, 6.99], [-7.92, 4.57, 7.59], [-9.9, 3.43, 9.58], [-9.9, 5.71, 11.56], [-7.92, 4.57, 12.23], [-9.89, 5.71, 13.99], [-7.92, 4.57, 14.61], [-9.89, 3.43, 16.52], [-9.89, 5.71, 18.43], [-7.92, 4.57, 19.04], [-9.89, 5.71, 20.8], [-7.91, 4.57, 21.41], [-9.96, 3.44, 23.3], [-9.84, 5.67, 25.32], [-7.88, 4.37, 25.8], [-3.96, 2.28, 6.99], [-1.98, 1.14, 7.59], [-3.96, 0.0, 9.58], [-3.96, 2.28, 11.56], [-1.98, 1.14, 12.23], [-3.96, 2.28, 13.99], [-1.98, 1.14, 14.61], [-3.96, 0.0, 16.52], [-3.96, 2.28, 18.43], [-1.98, 1.14, 19.04], [-3.96, 2.28, 20.8], [-1.98, 1.15, 21.43], [-3.97, 6.85, 23.39], [-3.96, 2.34, 25.14], [-2.02, 1.25, 25.96], [-5.94, 5.71, 6.99], [-3.96, 4.57, 7.59], [-5.94, 3.43, 9.58], [-5.94, 5.71, 11.56], [-3.96, 4.57, 12.23], [-5.94, 5.71, 13.99], [-3.96, 4.57, 14.61], [-5.94, 3.43, 16.52], [-5.94, 5.71, 18.43], [-3.96, 4.57, 19.04], [-5.94, 5.71, 20.8], [-3.96, 4.57, 21.43], [-5.92, 3.46, 23.28], [-5.96, 5.75, 25.48], [-3.98, 4.55, 25.91], [-0.0, 2.28, 6.99], [-13.86, 1.14, 7.59], [-0.0, 0.0, 9.58], [-0.01, 2.28, 11.56], [-13.85, 1.14, 12.23], [0.0, 2.28, 13.99], [-13.85, 1.14, 14.61], [0.0, 0.0, 16.52], [0.0, 2.28, 18.43], [-13.85, 1.14, 19.04], [0.0, 2.28, 20.8], [-13.86, 1.14, 21.41], [-0.05, 0.04, 23.34], [-15.81, 2.34, 25.47], [-13.83, 0.98, 25.84], [-1.98, 5.71, 6.99], [-0.01, 4.57, 7.59], [-1.98, 3.43, 9.58], [-1.99, 5.71, 11.56], [0.0, 4.57, 12.23], [-1.98, 5.71, 13.99], [0.0, 4.57, 14.61], [-1.98, 3.43, 16.52], [-1.98, 5.71, 18.43], [0.0, 4.57, 19.04], [-1.98, 5.71, 20.8], [-0.01, 4.57, 21.43], [-1.94, 3.47, 23.38], [-2.01, 5.79, 25.38], [-15.77, 4.75, 25.89], [-14.64, 2.54, 53.35], [-14.74, 5.97, 52.83], [-11.3, 5.98, 51.76], [-11.85, 2.55, 51.41], [-13.94, 0.79, 50.68], [-13.94, 4.3, 50.68], [-8.15, 5.98, 50.05], [-8.74, 2.55, 49.65], [-13.17, 5.97, 48.56], [-13.18, 2.54, 47.86], [-9.98, 5.99, 46.91], [-9.99, 2.57, 46.19], [-14.47, 5.97, 45.15], [-15.05, 2.53, 44.72], [-9.25, 4.27, 44.05], [-9.24, 0.85, 44.07], [-11.35, 6.01, 43.4], [-11.94, 2.57, 42.97], [-8.5, 2.54, 41.93], [-8.51, 5.97, 41.21], [-13.23, 5.99, 40.26], [-13.24, 2.57, 39.53], [-9.8, 2.54, 38.49], [-10.38, 5.95, 38.06], [-12.49, 4.27, 37.4], [-12.48, 0.85, 37.42], [-14.6, 6.01, 36.75], [-15.18, 2.57, 36.32], [-11.74, 2.54, 35.28], [-11.75, 5.97, 34.56], [-8.56, 2.56, 33.61], [-8.51, 6.01, 32.93], [-13.06, 2.53, 31.84], [-13.62, 5.95, 31.51], [0.04, 4.22, 30.76], [-15.77, 0.82, 30.77], [-9.89, 2.59, 30.11], [-10.44, 6.02, 29.9], [-14.78, 2.52, 28.74], [-14.78, 5.95, 28.18], [-6.73, 5.97, 53.35], [-6.82, 2.54, 52.83], [-3.38, 2.55, 51.76], [-3.94, 5.98, 51.41], [-6.02, 4.21, 50.68], [-6.03, 0.88, 50.68], [-0.24, 2.55, 50.05], [-0.83, 5.98, 49.65], [-5.26, 2.54, 48.56], [-5.26, 5.97, 47.86], [-2.07, 2.56, 46.91], [-2.08, 5.99, 46.19], [-6.55, 2.54, 45.15], [-7.13, 5.95, 44.72], [-1.33, 0.84, 44.05], [-1.32, 4.27, 44.07], [-3.44, 2.58, 43.4], [-4.02, 6.0, 42.97], [-0.58, 5.96, 41.93], [-0.59, 2.54, 41.21], [-5.31, 2.56, 40.26], [-5.32, 5.99, 39.53], [-1.88, 5.97, 38.49], [-2.46, 2.53, 38.06], [-4.58, 0.84, 37.4], [-4.56, 4.27, 37.42], [-6.68, 2.58, 36.75], [-7.27, 6.0, 36.32], [-3.83, 5.96, 35.28], [-3.83, 2.54, 34.56], [-0.64, 5.99, 33.61], [-0.76, 2.54, 32.83], [-5.02, 6.01, 31.73], [-5.55, 2.6, 31.4], [-7.75, 0.9, 30.84], [-7.77, 4.29, 30.84], [-1.97, 5.94, 29.82], [-2.46, 2.49, 29.31], [-7.12, 6.04, 28.71], [-6.94, 2.61, 28.19]], "largest_force_eV_per_A": 0.028}, "notes_on_the_results": {"warnings": ["The slab of Nd₂O₂S carries a field, by which its levels are put 0.13 eV higher at the interface than in its middle. The values are less sure for that."]}, "run_times": ["structure search with the learned potential PET-MAD and D3 (200 atoms): 367 s on 16 vCPUs (AMD EPYC).", "r²SCAN+rVV10 potentials and edges of a bulk crystal in our DFT code, 2 runs (5 to 10 atoms): 6 to 13 s each on 16 vCPUs (AMD EPYC).", "HSE06 band edges of a bulk crystal in our DFT code (5 atoms): 36 s on 16 vCPUs (AMD EPYC).", "HSE06 band edges of a bulk crystal in our DFT code (10 atoms): 21 s on 16 vCPUs (AMD EPYC).", "r²SCAN+rVV10 relaxation of a slab in our DFT code, 3 runs (80 to 200 atoms): 125 to 1,811 s each on 16 vCPUs (Intel Xeon).", "r²SCAN+rVV10 single point of a slab in our DFT code (200 atoms): 278 s on 60 vCPUs (Intel Xeon).", "r²SCAN+rVV10 single point of a slab in our DFT code, 2 runs (80 to 120 atoms): 129 to 229 s each on 16 vCPUs (Intel Xeon)."]}